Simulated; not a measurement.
{"material": "Ia-3 Y₂O₃(110) on Fm-3m PbS(110)", "family": "junctions of semiconductors and insulators", "design": {"substrate": "PbS", "film": "Y2O3", "fit": 1}, "method": "One abrupt interface between two stoichiometric slabs in vacuum, at 0 K, with the film strained to the substrate. Indices are on the axes of each space group's standard setting. Each crystal was relaxed beforehand in r²SCAN+rVV10 in VASP. The learned potential PET-MAD ranked its faces and endings, and with D3 chose the arrangement, and but for magnetic metals and some other magnets set the film's thinning and inner displacements and each slab's far face, which DFT holds as they are. r²SCAN+rVV10 in our DFT code (PAW, 480 eV, dipole correction) relaxed up to 6 Å on each side of the interface, and the same atoms of each slab alone, for up to three pairs of endings. The values are those of the pair with the highest work of separation less the cost of its two cuts, which is the potential's less what the bare slabs gain in DFT. Band edges are those of the unstrained bulk crystals in HSE06, plus any spin–orbit shift, lined up by the atoms' potentials in each slab's middle, and followed to the interface along any field there. The spin–orbit shifts of PbS are HSE06's own, on that build. They're how far the whole zone's edges move, against the mean potential, when the coupling is turned on. The spin–orbit shifts of Y₂O₃ are from r²SCAN in VASP.", "check_against_measurements": {"summary": "The valence offsets were compared with published measurements on 103 pairs, whatever face was measured, and the conduction offsets on 40, many of them derived from measured gaps. They were 0.91 and 0.93 eV off (root mean square). Half of the valence offsets were within 0.38 eV, but 19 missed by over 1 eV, and the worst by 3.9 eV. Sorted afterwards, those with a face that is said to be made neutral by a partly filled plane, or with a warning of a field, did no better than predicting no change, and those with a gap of over 6 eV were about 1.2 eV off. The work and the dipole are unchecked. About a fifth of the library was added after this comparison: most of its magnets, ordered alloys and semimetals, every crystal of over 24 atoms, and those with Pr, Nd or a noble gas.", "properties": {"valence offset": {"bar": "missed, with a mean error in a change of 0.92 eV, against a bar of 0.35 and 1.76 for predicting no change", "least_change_taken_as_resolved": "0.95 eV"}, "conduction offset": {"bar": "missed, with a mean error in a change of 0.70 eV, against a bar of 0.35 and 1.42 for predicting no change", "least_change_taken_as_resolved": "0.95 eV"}}}, "known_limit": "Our DFT code often warns that a k-mesh, which is shifted off Γ, lacks the crystal's symmetry. For 107 bulk crystals with that warning, the HSE06 gaps were within 0.1 eV of VASP's. Its effect on the slabs is untested.", "warnings": ["Only those faces of Y₂O₃ that have small cells were tried, so it may have one of lower energy.", "Nothing tests how far the two crystals would react in time, or whether this interface could be grown. Other faces, endings or oxygen contents can give very different values."], "caution": "Some of these results are doubtful; see the notes after them.", "substrate": {"formula": "PbS", "space_group": "Fm-3m", "lattice_lengths_A": [5.944, 5.944, 5.944], "face": "(110)", "cells_in_the_ending": 1, "outer_planes_before_relaxing": "PbS, PbS at 2.1 Å", "on_the_relaxed_bare_face": "each element's outermost atom lies at a depth of 0.0 Å for Pb and 0.1 Å for S", "hse06_gap_eV": 0.3, "r2scan_rvv10_gap_without_spin_orbit_coupling_eV": 0.59, "spin_orbit_coupling_included": true, "bare_ionisation_energy_eV": 4.56, "bare_electron_affinity_eV": 4.26}, "film": {"formula": "Y2O3", "space_group": "Ia-3", "lattice_lengths_A": [10.585, 10.585, 10.585], "face": "(110)", "cells_in_the_ending": 1, "outer_planes_before_relaxing": "Y₃O₃, YO₃ at 0.4 Å, YO₃ at 1.9 Å, Y₃O₂ at 2.2 Å", "on_the_relaxed_bare_face": "each element's outermost atom lies at a depth of 0.0 Å for O and 0.0 Å for Y", "note": "The lattice lengths are the unstrained crystal's, and the bare levels the strained film's.", "hse06_gap_eV": 5.68, "r2scan_rvv10_gap_without_spin_orbit_coupling_eV": 4.61, "spin_orbit_coupling_included": true, "bare_ionisation_energy_eV": 5.87, "bare_electron_affinity_eV": 0.19}, "fit": "2 cells of Y₂O₃(110) on 6 of PbS(110), with [001] along [1-1-1], in 149.9 Å² and 332 atoms; the film is strained by −2.7% and −2.7% in the plane and +2.6% along its normal", "values": {"valence_offset_eV": -2.34, "conduction_offset_eV": 3.04, "work_of_separation_J_per_m2": 0.81, "shortest_distance_across_A": 2.25, "interface_dipole_eV": -1.03, "alignment": "straddling (type I), with the lower conduction edge in PbS and the higher valence edge in PbS"}, "standard_errors": {}, "definitions": {"valence_offset_eV": "The film's valence edge less the substrate's.", "conduction_offset_eV": "The film's conduction edge less the substrate's.", "work_of_separation_J_per_m2": "The energy to part the interface into two relaxed slabs, with the film still strained.", "shortest_distance_across_A": "The shortest distance between an atom of the substrate and one of the film.", "interface_dipole_eV": "How far joining raises the film's levels against the substrate's, from where a common vacuum level puts them."}, "search": ["the learned potential PET-MAD, with D3's dispersion, relaxed 32 placings of 2 pairs of endings, and has a work of separation of 0.84 J/m² for this one", "PbS ends, before relaxing and in one cell of its face, in PbS, PbS at 2.1 Å", "Y₂O₃ ends, before relaxing and in one cell of its face, in Y₃O₃, YO₃ at 0.4 Å, YO₃ at 1.9 Å, Y₃O₂ at 2.2 Å"], "other_endings": ["in the same DFT with Y₂O₃ ending in YO₃, Y₃O₂ at 0.4 Å, O at 0.6 Å, Y₃O₃ at 2.1 Å, which ranks 0.05 J/m² behind: valence offset −2.75 eV, conduction offset +2.63 eV, dipole −1.25 eV and work of separation 0.76 J/m², with a bare ionisation energy of 6.06 eV for Y₂O₃ and O–Pb nearest across (its joined cell's furthest atom, of Pb, moved 2.21 Å; less sure, for a rearranged joined cell)"], "bonding": "shortest distance across 2.25 Å (O–Pb, the film's atom first); contacts within 1.17 times their covalent radii and 0.7 Å of both atoms' shortest: O–Pb 2.7 per nm² at 2.25–2.34 Å, Y–S 5.3 per nm² at 2.93–3.33 Å, Y–Pb 4.0 per nm² at 3.30–3.64 Å", "structure": {"cell_A": [[8.407, 5.944, 0.0], [-8.407, 11.889, 0.0], [0.0, 0.0, 56.0]], "symbols": "Pb S Pb S Pb S Pb S Pb S Pb S Pb S Pb S Pb S Pb S Pb S Pb S Pb S Pb S Pb S Pb S Pb S Pb S Pb S Pb S Pb S Pb S Pb S Pb S Pb S Pb S Pb S Pb S Pb S Pb S Pb S Pb S Pb S Pb S Pb S Pb S Pb S Pb S Pb S Pb S Pb S Pb S Pb S Pb S Pb S Pb S Pb S Pb S Pb S Pb S Pb S Pb S Pb S Pb S Pb S Pb S Pb S Pb S Pb S Pb S Pb S Pb S Pb S Pb S Pb S Pb S O Y O O Y Y O O Y O Y O O O Y Y O O O Y O Y O O Y Y O O Y O Y O O O Y Y O O O Y O Y O O Y Y O O Y O Y O O O Y Y O O O Y O Y O O Y Y O O Y O Y O O O Y Y O O O Y O Y O O Y Y O O Y O Y O O O Y Y O O O Y O Y O O Y Y O O Y O Y O O O Y Y O O O Y O Y O O Y Y O O Y O Y O O O Y Y O O O Y O Y O O Y Y O O Y O Y O O O Y Y O O O Y O Y O O Y Y O O Y O Y O O O Y Y O O O Y O Y O O Y Y O O Y O Y O O O Y Y O O O Y", "substrate_atoms": 132, "positions_from_the_learned_potential_A": [[-4.2, 6.17, 7.48], [-4.21, 8.83, 7.56], [-2.1, 8.96, 9.4], [-2.1, 5.98, 9.33], [-4.2, 6.03, 11.7], [-4.2, 8.81, 11.73], [-2.1, 8.92, 13.72], [-2.1, 5.94, 13.72], [-4.2, 5.94, 15.83], [-4.2, 8.92, 15.83], [-2.1, 8.92, 17.93], [-2.1, 5.94, 17.93], [-4.2, 5.94, 20.03], [-4.2, 8.92, 20.03], [-2.1, 8.92, 22.13], [-2.1, 5.94, 22.13], [4.16, 11.95, 24.21], [-4.23, 8.87, 24.28], [-2.21, 8.96, 26.65], [-1.98, 5.98, 26.5], [3.72, 11.11, 29.21], [-4.11, 9.06, 28.69], [-4.2, 12.11, 7.48], [-4.21, 14.77, 7.56], [-2.1, 14.9, 9.4], [-2.1, 11.92, 9.33], [-4.2, 11.97, 11.7], [-4.2, 14.76, 11.73], [-2.1, 14.86, 13.72], [-2.1, 11.89, 13.72], [-4.2, 11.89, 15.83], [4.2, 2.97, 15.83], [-2.1, 14.86, 17.93], [-2.1, 11.89, 17.93], [-4.2, 11.89, 20.03], [4.2, 2.97, 20.03], [-2.1, 14.86, 22.13], [-2.1, 11.89, 22.13], [-4.16, 11.87, 24.19], [-4.19, 14.8, 24.16], [-2.06, 14.81, 26.26], [-2.06, 11.9, 26.28], [-3.79, 12.71, 29.17], [4.16, 3.25, 28.24], [0.0, 0.22, 7.48], [-0.0, 2.88, 7.56], [2.1, 3.02, 9.4], [-6.3, 11.92, 9.33], [-0.0, 0.08, 11.7], [0.0, 2.87, 11.73], [2.1, 2.97, 13.72], [-6.3, 11.89, 13.72], [0.0, 0.0, 15.83], [-0.0, 2.97, 15.83], [2.1, 2.97, 17.93], [-6.3, 11.89, 17.93], [0.0, 0.0, 20.03], [-0.0, 2.97, 20.03], [2.1, 2.97, 22.13], [-6.3, 11.89, 22.13], [-8.31, 11.84, 24.22], [-0.02, 2.98, 24.21], [1.99, 2.87, 26.4], [-6.45, 11.82, 26.56], [-0.11, 17.53, 28.26], [-0.0, 3.13, 28.32], [0.0, 6.17, 7.48], [-0.0, 8.83, 7.56], [2.1, 8.96, 9.4], [2.1, 5.98, 9.33], [-0.0, 6.03, 11.7], [0.0, 8.81, 11.73], [2.1, 8.92, 13.72], [2.1, 5.94, 13.72], [-0.0, 5.94, 15.83], [0.0, 8.92, 15.83], [2.1, 8.92, 17.93], [2.1, 5.94, 17.93], [-0.0, 5.94, 20.03], [0.0, 8.92, 20.03], [2.1, 8.92, 22.13], [2.1, 5.94, 22.13], [-0.11, 5.99, 24.21], [-0.02, 8.91, 24.2], [2.05, 8.98, 26.27], [2.03, 5.93, 26.39], [0.04, 5.95, 28.29], [0.12, 9.08, 28.34], [0.0, 12.11, 7.48], [-0.0, 14.77, 7.56], [-6.31, 8.96, 9.4], [2.1, 11.92, 9.33], [-0.0, 11.97, 11.7], [0.0, 14.76, 11.73], [-6.3, 8.92, 13.72], [2.1, 11.89, 13.72], [-0.0, 11.89, 15.83], [0.0, 14.86, 15.83], [-6.3, 8.92, 17.93], [2.1, 11.89, 17.93], [-0.0, 11.89, 20.03], [0.0, 14.86, 20.03], [-6.3, 8.92, 22.13], [2.1, 11.89, 22.13], [0.01, 11.89, 24.21], [0.05, 14.88, 24.23], [-6.14, 8.89, 26.7], [2.04, 11.88, 26.31], [-0.04, 11.88, 28.1], [-0.11, 14.85, 28.51], [4.2, 6.17, 7.48], [4.2, 8.83, 7.56], [-2.1, 3.02, 9.4], [6.31, 5.98, 9.33], [4.2, 6.03, 11.7], [4.21, 8.81, 11.73], [-2.1, 2.97, 13.72], [6.3, 5.94, 13.72], [4.2, 5.94, 15.83], [4.2, 8.92, 15.83], [-2.1, 2.97, 17.93], [6.3, 5.94, 17.93], [4.2, 5.94, 20.03], [4.2, 8.92, 20.03], [-2.1, 2.97, 22.13], [6.3, 5.94, 22.13], [4.21, 5.97, 24.04], [4.21, 8.86, 24.13], [-2.02, 3.08, 26.4], [6.35, 5.93, 26.3], [4.21, 5.94, 28.02], [4.19, 8.71, 28.34], [-2.17, 3.67, 48.52], [-0.22, 16.65, 48.37], [0.02, 0.97, 48.46], [3.77, 3.33, 48.33], [6.21, 7.49, 48.17], [2.05, 4.52, 48.11], [0.17, 5.59, 48.31], [-4.37, 10.9, 47.96], [4.25, 10.19, 47.96], [6.2, 5.22, 47.9], [-1.02, 4.37, 46.78], [3.04, 5.47, 46.49], [-7.68, 10.9, 46.46], [1.09, 3.5, 46.5], [0.67, 1.32, 46.37], [-3.5, 7.25, 46.43], [-5.57, 12.88, 46.2], [-1.46, 2.17, 46.21], [-3.02, 5.11, 46.22], [-5.45, 10.62, 46.08], [-2.22, 8.12, 44.77], [1.84, 4.63, 44.67], [-0.39, 5.21, 44.69], [4.4, 8.22, 44.49], [4.12, 10.42, 44.42], [-0.12, 16.36, 44.42], [3.8, 3.71, 44.37], [0.17, 0.78, 44.2], [6.36, 7.3, 44.17], [-6.41, 9.73, 44.09], [-3.14, 7.27, 42.78], [-5.6, 12.75, 42.67], [1.27, 3.84, 42.66], [-3.04, 5.0, 42.62], [-0.86, 4.69, 42.51], [-5.11, 10.6, 42.51], [-1.29, 2.53, 42.4], [-0.94, 6.98, 42.37], [5.16, 6.45, 42.35], [0.82, 1.67, 42.24], [2.06, 6.69, 40.92], [-4.4, 13.58, 40.86], [-4.21, 6.97, 40.83], [-0.23, 0.49, 40.66], [1.99, 4.48, 40.59], [6.2, 7.45, 40.59], [4.22, 8.46, 40.53], [-0.21, 4.96, 40.36], [-0.02, 7.26, 40.33], [1.93, 2.26, 40.27], [-5.24, 10.25, 38.94], [-1.17, 2.5, 38.83], [-3.47, 4.94, 38.82], [5.28, 6.43, 38.78], [-3.56, 7.24, 38.67], [0.7, 1.33, 38.67], [-1.38, 6.93, 38.56], [2.72, 5.11, 38.53], [-7.23, 11.07, 38.52], [-1.28, 4.65, 38.41], [1.99, 2.19, 37.08], [6.05, 7.6, 37.02], [-4.59, 11.16, 36.99], [0.19, 5.25, 36.82], [-0.11, 16.36, 36.75], [4.1, 10.42, 36.75], [-0.4, 0.73, 36.69], [-4.03, 6.71, 36.52], [2.15, 4.33, 36.49], [-2.2, 3.79, 36.43], [1.07, 1.35, 35.09], [-1.4, 6.79, 35.0], [5.48, 6.78, 34.98], [-7.24, 10.94, 34.95], [-5.08, 10.62, 34.84], [-0.91, 4.64, 34.82], [2.92, 5.51, 34.72], [-5.14, 12.94, 34.66], [0.97, 3.51, 34.66], [-3.37, 7.65, 34.61], [-2.13, 3.69, 33.17], [-0.17, 16.54, 33.17], [0.0, 0.98, 33.17], [3.96, 3.47, 32.89], [6.21, 7.4, 32.88], [1.97, 4.58, 32.83], [-0.06, 5.49, 32.81], [-4.46, 10.92, 32.65], [4.22, 10.26, 32.67], [6.14, 5.17, 32.51], [-1.03, 4.14, 31.24], [3.17, 5.55, 31.04], [-7.66, 10.93, 31.18], [1.02, 3.34, 31.4], [0.63, 1.31, 31.03], [-3.48, 7.46, 31.11], [-5.49, 12.7, 30.7], [6.95, 7.96, 30.93], [-2.9, 5.34, 30.69], [-5.64, 10.41, 30.82], [-2.17, 12.59, 48.52], [-0.22, 7.73, 48.37], [0.02, 9.89, 48.46], [3.77, 12.25, 48.33], [-2.2, 10.46, 48.17], [2.05, 13.44, 48.11], [0.17, 14.51, 48.31], [4.04, 7.93, 47.96], [-4.16, 13.16, 47.96], [-2.2, 8.2, 47.9], [-1.02, 13.28, 46.78], [-5.37, 8.45, 46.49], [0.73, 7.93, 46.46], [1.09, 12.42, 46.5], [0.67, 10.24, 46.37], [4.91, 4.28, 46.43], [2.83, 9.9, 46.2], [-1.46, 11.08, 46.21], [-3.02, 14.03, 46.22], [2.96, 7.65, 46.08], [6.18, 5.15, 44.77], [1.84, 13.55, 44.67], [-0.39, 14.13, 44.69], [-4.0, 11.19, 44.49], [-4.29, 13.4, 44.42], [-0.12, 7.45, 44.42], [-4.61, 6.68, 44.37], [0.17, 9.69, 44.2], [-2.05, 10.27, 44.17], [2.0, 6.75, 44.09], [5.27, 4.3, 42.78], [2.81, 9.77, 42.67], [1.27, 12.76, 42.66], [-3.04, 13.91, 42.62], [-0.86, 13.6, 42.51], [3.29, 7.62, 42.51], [-1.29, 11.45, 42.4], [-0.94, 15.9, 42.37], [-3.25, 9.42, 42.35], [0.82, 10.59, 42.24], [-6.35, 9.66, 40.92], [4.01, 10.61, 40.86], [4.2, 3.99, 40.83], [-0.23, 9.41, 40.66], [1.99, 13.39, 40.59], [-2.21, 10.42, 40.59], [-4.19, 11.43, 40.53], [-0.21, 13.88, 40.36], [-0.02, 16.17, 40.33], [1.93, 11.18, 40.27], [3.17, 7.28, 38.94], [-1.17, 11.42, 38.83], [-3.47, 13.86, 38.82], [-3.12, 9.4, 38.78], [4.85, 4.27, 38.67], [0.7, 10.25, 38.67], [-1.38, 15.85, 38.56], [-5.69, 8.09, 38.53], [1.18, 8.1, 38.52], [-1.28, 13.56, 38.41], [1.99, 11.1, 37.08], [-2.36, 10.57, 37.02], [3.82, 8.19, 36.99], [0.19, 14.16, 36.82], [-0.11, 7.45, 36.75], [-4.31, 13.39, 36.75], [-0.4, 9.65, 36.69], [4.37, 3.74, 36.52], [2.15, 13.25, 36.49], [-2.2, 12.71, 36.43], [1.06, 10.24, 35.12], [-1.4, 15.72, 34.98], [-2.94, 9.81, 34.97], [1.18, 7.96, 34.97], [3.35, 7.66, 34.85], [-0.91, 13.57, 34.85], [-5.49, 8.46, 34.75], [3.28, 9.97, 34.67], [0.93, 12.37, 34.73], [5.01, 4.63, 34.57], [-2.16, 12.69, 33.21], [-0.17, 7.63, 33.21], [-0.04, 9.94, 33.19], [-4.31, 6.44, 32.98], [-2.21, 10.48, 32.91], [2.0, 13.27, 32.93], [0.06, 14.38, 32.88], [3.99, 7.96, 32.68], [-4.25, 13.17, 32.6], [-2.22, 8.27, 32.57], [-0.92, 13.21, 31.31], [-5.31, 8.45, 31.45], [0.93, 7.92, 31.34], [1.04, 12.22, 31.25], [0.54, 10.14, 31.05], [4.85, 4.22, 31.06], [2.84, 9.97, 30.95], [-1.5, 11.11, 30.9], [-2.94, 14.01, 30.84], [2.93, 7.69, 30.82]], "relaxed_positions_A": [[-4.2, 6.17, 7.48], [-4.21, 8.83, 7.56], [-2.1, 8.96, 9.4], [-2.1, 5.98, 9.33], [-4.2, 6.03, 11.7], [-4.2, 8.81, 11.73], [-2.1, 8.92, 13.72], [-2.1, 5.94, 13.72], [-4.2, 5.94, 15.83], [-4.2, 8.92, 15.83], [-2.1, 8.92, 17.93], [-2.1, 5.94, 17.93], [-4.2, 5.94, 20.03], [-4.2, 8.92, 20.03], [-2.1, 8.92, 22.13], [-2.1, 5.94, 22.13], [4.16, 11.87, 24.19], [-4.23, 8.98, 24.27], [-2.2, 8.95, 26.63], [-1.97, 5.98, 26.5], [3.69, 11.1, 29.22], [-4.11, 9.05, 28.69], [-4.2, 12.11, 7.48], [-4.21, 14.77, 7.56], [-2.1, 14.9, 9.4], [-2.1, 11.92, 9.33], [-4.2, 11.97, 11.7], [-4.2, 14.76, 11.73], [-2.1, 14.86, 13.72], [-2.1, 11.89, 13.72], [-4.2, 11.89, 15.83], [4.2, 2.97, 15.83], [-2.1, 14.86, 17.93], [-2.1, 11.89, 17.93], [-4.2, 11.89, 20.03], [4.2, 2.97, 20.03], [-2.1, 14.86, 22.13], [-2.1, 11.89, 22.13], [-4.17, 11.81, 24.19], [-4.2, 14.93, 24.15], [-2.07, 14.79, 26.25], [-2.06, 11.89, 26.26], [-3.78, 12.7, 29.17], [4.14, 3.24, 28.23], [0.0, 0.22, 7.48], [-0.0, 2.88, 7.56], [2.1, 3.02, 9.4], [-6.3, 11.92, 9.33], [-0.0, 0.08, 11.7], [0.0, 2.87, 11.73], [2.1, 2.97, 13.72], [-6.3, 11.89, 13.72], [0.0, 0.0, 15.83], [0.0, 2.97, 15.83], [2.1, 2.97, 17.93], [-6.3, 11.89, 17.93], [0.0, 0.0, 20.03], [0.0, 2.97, 20.03], [2.1, 2.97, 22.13], [-6.3, 11.89, 22.13], [-8.32, 11.83, 24.2], [-0.02, 3.0, 24.19], [1.99, 2.85, 26.4], [-6.47, 11.81, 26.59], [-0.17, 17.51, 28.25], [0.0, 3.13, 28.32], [0.0, 6.17, 7.48], [-0.0, 8.83, 7.56], [2.1, 8.96, 9.4], [2.1, 5.98, 9.33], [-0.0, 6.03, 11.7], [0.0, 8.81, 11.73], [2.1, 8.92, 13.72], [2.1, 5.94, 13.72], [0.0, 5.94, 15.83], [0.0, 8.92, 15.83], [2.1, 8.92, 17.93], [2.1, 5.94, 17.93], [0.0, 5.94, 20.03], [0.0, 8.92, 20.03], [2.1, 8.92, 22.13], [2.1, 5.94, 22.13], [-0.09, 5.98, 24.2], [-0.03, 8.92, 24.18], [2.07, 8.97, 26.26], [2.07, 5.94, 26.37], [0.06, 5.95, 28.27], [0.12, 9.05, 28.34], [0.0, 12.11, 7.48], [-0.0, 14.77, 7.56], [-6.31, 8.96, 9.4], [2.1, 11.92, 9.33], [-0.0, 11.97, 11.7], [0.0, 14.76, 11.73], [-6.3, 8.92, 13.72], [2.1, 11.89, 13.72], [0.0, 11.89, 15.83], [0.0, 14.86, 15.83], [-6.3, 8.92, 17.93], [2.1, 11.89, 17.93], [0.0, 11.89, 20.03], [0.0, 14.86, 20.03], [-6.3, 8.92, 22.13], [2.1, 11.89, 22.13], [0.01, 11.89, 24.2], [0.04, 14.89, 24.21], [-6.13, 8.88, 26.68], [2.05, 11.88, 26.29], [-0.03, 11.86, 28.07], [-0.13, 14.82, 28.5], [4.2, 6.17, 7.48], [4.2, 8.83, 7.56], [-2.1, 3.02, 9.4], [6.31, 5.98, 9.33], [4.2, 6.03, 11.7], [4.21, 8.81, 11.73], [-2.1, 2.97, 13.72], [6.3, 5.94, 13.72], [4.2, 5.94, 15.83], [4.2, 8.92, 15.83], [-2.1, 2.97, 17.93], [6.3, 5.94, 17.93], [4.2, 5.94, 20.03], [4.2, 8.92, 20.03], [-2.1, 2.97, 22.13], [6.3, 5.94, 22.13], [4.2, 5.91, 24.05], [4.21, 9.0, 24.14], [-2.01, 3.07, 26.4], [6.34, 5.92, 26.26], [4.24, 5.93, 28.01], [4.16, 8.71, 28.33], [-2.17, 3.66, 48.51], [-0.23, 16.64, 48.36], [0.02, 0.96, 48.45], [3.76, 3.32, 48.32], [6.2, 7.48, 48.16], [2.05, 4.52, 48.1], [0.17, 5.59, 48.3], [-4.37, 10.89, 47.95], [4.25, 10.18, 47.95], [6.2, 5.22, 47.9], [-1.02, 4.36, 46.77], [3.04, 5.47, 46.48], [-7.68, 10.89, 46.45], [1.09, 3.5, 46.49], [0.67, 1.32, 46.36], [-3.5, 7.25, 46.42], [-5.57, 12.87, 46.19], [-1.46, 2.16, 46.2], [-3.02, 5.1, 46.21], [-5.45, 10.61, 46.07], [-2.23, 8.12, 44.76], [1.83, 4.62, 44.66], [-0.4, 5.2, 44.68], [4.4, 8.21, 44.48], [4.11, 10.42, 44.41], [-0.12, 16.36, 44.41], [3.8, 3.7, 44.36], [0.17, 0.77, 44.19], [6.36, 7.3, 44.17], [-6.41, 9.72, 44.08], [-3.14, 7.27, 42.77], [-5.6, 12.74, 42.66], [1.27, 3.83, 42.65], [-3.04, 4.99, 42.61], [-0.86, 4.68, 42.5], [-5.11, 10.59, 42.5], [-1.29, 2.52, 42.39], [-0.95, 6.98, 42.36], [5.16, 6.44, 42.35], [0.82, 1.67, 42.24], [2.05, 6.69, 40.91], [-4.4, 13.58, 40.85], [-4.21, 6.96, 40.82], [-0.23, 0.48, 40.65], [1.99, 4.47, 40.58], [6.2, 7.44, 40.58], [4.22, 8.45, 40.52], [-0.21, 4.95, 40.35], [-0.02, 7.25, 40.32], [1.93, 2.25, 40.26], [-5.24, 10.25, 38.93], [-1.17, 2.5, 38.82], [-3.48, 4.94, 38.81], [5.28, 6.42, 38.77], [-3.56, 7.23, 38.66], [0.7, 1.32, 38.66], [-1.38, 6.92, 38.55], [2.71, 5.11, 38.52], [-7.23, 11.06, 38.51], [-1.28, 4.64, 38.4], [1.99, 2.18, 37.07], [6.05, 7.59, 37.01], [-4.59, 11.15, 36.98], [0.19, 5.24, 36.82], [-0.11, 16.36, 36.74], [4.09, 10.41, 36.74], [-0.4, 0.73, 36.68], [-4.04, 6.71, 36.51], [2.14, 4.32, 36.48], [-2.2, 3.79, 36.42], [1.07, 1.34, 35.08], [-1.4, 6.79, 35.0], [5.48, 6.77, 34.97], [-7.24, 10.94, 34.95], [-5.08, 10.62, 34.82], [-0.9, 4.64, 34.81], [2.93, 5.5, 34.72], [-5.14, 12.93, 34.66], [0.97, 3.5, 34.66], [-3.38, 7.64, 34.59], [-2.12, 3.68, 33.16], [-0.17, 16.53, 33.16], [-0.0, 0.98, 33.16], [3.95, 3.46, 32.89], [6.21, 7.39, 32.88], [1.97, 4.58, 32.83], [-0.06, 5.48, 32.81], [-4.45, 10.92, 32.65], [4.23, 10.25, 32.65], [6.13, 5.16, 32.5], [-1.02, 4.14, 31.23], [3.17, 5.55, 31.07], [-7.64, 10.93, 31.19], [1.01, 3.33, 31.42], [0.64, 1.31, 31.01], [-3.49, 7.45, 31.1], [-5.48, 12.69, 30.7], [6.95, 7.96, 30.93], [-2.92, 5.32, 30.7], [-5.63, 10.41, 30.8], [-2.17, 12.58, 48.51], [-0.23, 7.72, 48.36], [0.02, 9.88, 48.45], [3.76, 12.24, 48.32], [-2.2, 10.45, 48.16], [2.05, 13.43, 48.1], [0.17, 14.5, 48.3], [4.03, 7.92, 47.95], [-4.16, 13.15, 47.95], [-2.2, 8.19, 47.9], [-1.02, 13.28, 46.77], [-5.37, 8.44, 46.48], [0.73, 7.92, 46.45], [1.09, 12.41, 46.49], [0.67, 10.23, 46.36], [4.91, 4.27, 46.42], [2.83, 9.9, 46.19], [-1.46, 11.07, 46.2], [-3.02, 14.02, 46.21], [2.96, 7.64, 46.07], [6.18, 5.14, 44.76], [1.83, 13.54, 44.66], [-0.4, 14.12, 44.68], [-4.01, 11.18, 44.48], [-4.29, 13.39, 44.41], [-0.12, 7.44, 44.41], [-4.61, 6.67, 44.36], [0.17, 9.68, 44.19], [-2.05, 10.27, 44.17], [2.0, 6.75, 44.08], [5.27, 4.3, 42.77], [2.81, 9.77, 42.66], [1.27, 12.75, 42.65], [-3.04, 13.91, 42.61], [-0.86, 13.6, 42.5], [3.29, 7.62, 42.5], [-1.29, 11.44, 42.39], [-0.95, 15.89, 42.36], [-3.25, 9.42, 42.35], [0.82, 10.58, 42.24], [-6.35, 9.66, 40.91], [4.01, 10.6, 40.85], [4.19, 3.99, 40.82], [-0.23, 9.4, 40.65], [1.99, 13.39, 40.58], [-2.21, 10.41, 40.58], [-4.19, 11.43, 40.52], [-0.21, 13.87, 40.35], [-0.02, 16.17, 40.32], [1.93, 11.17, 40.26], [3.17, 7.27, 38.93], [-1.17, 11.41, 38.82], [-3.48, 13.85, 38.81], [-3.13, 9.39, 38.77], [4.85, 4.26, 38.66], [0.7, 10.24, 38.66], [-1.38, 15.84, 38.55], [-5.69, 8.08, 38.52], [1.18, 8.09, 38.51], [-1.28, 13.56, 38.4], [1.99, 11.1, 37.07], [-2.36, 10.56, 37.01], [3.82, 8.18, 36.98], [0.19, 14.15, 36.82], [-0.11, 7.44, 36.74], [-4.31, 13.39, 36.74], [-0.4, 9.64, 36.68], [4.37, 3.73, 36.51], [2.14, 13.24, 36.48], [-2.2, 12.7, 36.42], [1.07, 10.23, 35.11], [-1.41, 15.72, 34.98], [-2.94, 9.8, 34.97], [1.18, 7.95, 34.96], [3.36, 7.65, 34.83], [-0.91, 13.57, 34.84], [-5.49, 8.45, 34.75], [3.28, 9.96, 34.66], [0.93, 12.37, 34.73], [5.01, 4.62, 34.55], [-2.16, 12.69, 33.22], [-0.18, 7.62, 33.21], [-0.04, 9.93, 33.19], [-4.32, 6.43, 32.97], [-2.22, 10.48, 32.9], [1.99, 13.26, 32.92], [0.06, 14.38, 32.88], [4.0, 7.95, 32.67], [-4.25, 13.17, 32.6], [-2.23, 8.26, 32.56], [-0.92, 13.21, 31.3], [-5.29, 8.47, 31.49], [0.92, 7.91, 31.35], [1.04, 12.22, 31.24], [0.53, 10.13, 31.04], [4.84, 4.22, 31.05], [2.82, 9.96, 30.95], [-1.5, 11.11, 30.9], [-2.93, 14.01, 30.85], [2.92, 7.68, 30.8]], "largest_force_eV_per_A": 0.057}, "notes_on_the_results": {"warnings": ["Spin–orbit coupling may close or invert PbS's gap, so its edges may be out by a few tenths of an eV.", "In the slab of Y₂O₃, the elements' potentials have shifted from the bulk's by amounts that differ by 0.26 eV, and their mean places its edges.", "The joined cell has rearranged, moving an atom of Pb in PbS by 1.2 Å, and another search could end elsewhere.", "The crystals have begun to react or mix, and the values include that. These atoms have lost at least half of their shortest bonds to their own crystal, and are bonded to the other: 1 Pb of PbS (from S to O).", "The comparison with measurements had no search of the whole zone, and took every spin–orbit shift from r²SCAN, so it doesn't test how the edges of PbS are found here."]}, "run_times": ["structure search with the learned potential PET-MAD and D3 (332 atoms): 748 s on 16 vCPUs (AMD EPYC).", "r²SCAN+rVV10 potentials and edges of a bulk crystal in our DFT code, 2 runs (2 to 40 atoms): 5 to 9 s each on 16 vCPUs (AMD EPYC).", "HSE06 band edges of a bulk crystal in our DFT code (2 atoms): 8 s on 16 vCPUs (AMD EPYC).", "HSE06 band edges of a bulk crystal in our DFT code (40 atoms): 12 s on 60 vCPUs (AMD EPYC).", "r²SCAN+rVV10 relaxation of a slab in our DFT code, 2 runs (332 atoms): 1,238 to 1,411 s each on 60 vCPUs (Intel Xeon).", "r²SCAN+rVV10 single point of a slab in our DFT code, 2 runs (332 atoms): 369 to 421 s each on 60 vCPUs (AMD EPYC, Intel Xeon).", "r²SCAN+rVV10 relaxation of a slab in our DFT code, 3 runs (132 to 200 atoms): 183 to 425 s each on 16 vCPUs (AMD EPYC, Intel Xeon).", "r²SCAN+rVV10 single point of a slab in our DFT code, 3 runs (132 to 200 atoms): 81 to 100 s each on 16 vCPUs (AMD EPYC).", "HSE06 band edges of PbS, at listed points and over the zone, in our DFT code (2 atoms): 9 s on 16 vCPUs (AMD EPYC).", "HSE06 band edges of PbS over the zone, without and with spin–orbit coupling, each started from r²SCAN, in our DFT code (2 atoms): 54 s on 16 vCPUs (Intel Xeon).", "HSE06 band edges of Y₂O₃, at listed points and over the zone, in our DFT code (40 atoms): 21 s on 16 vCPUs (AMD EPYC)."]}